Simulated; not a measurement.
{"series": "The wires of Ni2Si (δ phase) along [100]", "what_changes": "the diameter, and with it the cross-section's shape and any surplus element", "about": "These values are gathered from the members' own records, and the series may have further members that aren't given here. A pair of members is compared in the methods that have both. The methods disagree on it if two put it in opposite orders, each by more than any stated margin, and it's otherwise too close to tell if one is within that margin. Signs are counted likewise. A percentage is null where the mean size is within the margin. Agreement between methods doesn't show that they're right.", "quantities": [{"quantity": "the ballistic conductance per area along [100], in 1/(fΩ m²)", "methods_and_checks": ["Plane-wave DFT in VASP, for perfect, free-standing cuts through the crystal, relaxed in r²SCAN in their shortest repeat, and scaled to each other method's lattice. Sizes are nominal. The ballistic conductance counts the open channels at 300 K, and isn't a resistivity. It hasn't been checked against measurements."], "members": [{"member": "0.47 nm, of Ni5Si3", "note": "It has moments in r²SCAN, unlike the bulk in these runs. r²SCAN tends to overestimate a metal's moments, so they may be too large or spurious. The methods differ by over half on the largest moment, which is part of their spread.", "r²SCAN": 0.563, "PBEsol": 0.643, "RPBE": 0.667}, {"member": "0.64 nm, of Ni10Si5", "note": "An atom moved by 0.6 Å from the ideal cut, so this has partly rebuilt itself, and may no longer have the named faces or the crystal's packing. It has moments in r²SCAN, unlike the bulk in these runs. r²SCAN tends to overestimate a metal's moments, so they may be too large or spurious. The methods differ by over half on the largest moment, which is part of their spread.", "r²SCAN": 0.458, "PBEsol": 0.525, "RPBE": 0.486}, {"member": "0.81 nm, of Ni16Si8", "note": "An atom moved by 0.6 Å from the ideal cut, so this has partly rebuilt itself, and may no longer have the named faces or the crystal's packing. In r²SCAN, PBEsol and RPBE the conductance changes by over half within 0.1 eV of the chemical potential, so a small error in the levels would move it much.", "r²SCAN": 0.349, "PBEsol": 0.369, "RPBE": 0.361}], "agreement": {"margin": 0.02, "all methods": {"on_each_member's_sign": {"agree": 3, "disagree": 0}, "on_each_pair's_order": {"agree": 3, "disagree": 0}}, "PBEsol against r²SCAN": {"on_each_member's_sign": {"agree": 3, "disagree": 0}, "on_each_pair's_order": {"agree": 3, "disagree": 0}, "mean_difference": 0.0557, "mean_absolute_difference_as_percent_of_the_mean_size": 12.2, "mean_absolute_difference_in_changes_between_members_as_percent_of_their_mean_size": 28.0}, "RPBE against r²SCAN": {"on_each_member's_sign": {"agree": 3, "disagree": 0}, "on_each_pair's_order": {"agree": 3, "disagree": 0}, "mean_difference": 0.048, "mean_absolute_difference_as_percent_of_the_mean_size": 10.5, "mean_absolute_difference_in_changes_between_members_as_percent_of_their_mean_size": 43.0}}}, {"quantity": "the excess energy over the bulk and any surplus element, for the nominal surface, in J/m²", "methods_and_checks": ["Plane-wave DFT in VASP, for perfect, free-standing cuts through the crystal, relaxed in r²SCAN in their shortest repeat, and scaled to each other method's lattice. Sizes are nominal. The ballistic conductance counts the open channels at 300 K, and isn't a resistivity. It hasn't been checked against measurements."], "members": [{"member": "0.47 nm, of Ni5Si3", "note": "It has moments in r²SCAN, unlike the bulk in these runs. r²SCAN tends to overestimate a metal's moments, so they may be too large or spurious. The methods differ by over half on the largest moment, which is part of their spread.", "r²SCAN": 2.28, "PBEsol": 2.41, "RPBE": 1.81}, {"member": "0.64 nm, of Ni10Si5", "note": "An atom moved by 0.6 Å from the ideal cut, so this has partly rebuilt itself, and may no longer have the named faces or the crystal's packing. It has moments in r²SCAN, unlike the bulk in these runs. r²SCAN tends to overestimate a metal's moments, so they may be too large or spurious. The methods differ by over half on the largest moment, which is part of their spread.", "r²SCAN": 2.52, "PBEsol": 2.64, "RPBE": 2.01}, {"member": "0.81 nm, of Ni16Si8", "note": "An atom moved by 0.6 Å from the ideal cut, so this has partly rebuilt itself, and may no longer have the named faces or the crystal's packing. In r²SCAN, PBEsol and RPBE the conductance changes by over half within 0.1 eV of the chemical potential, so a small error in the levels would move it much.", "r²SCAN": 2.36, "PBEsol": 2.47, "RPBE": 1.87}], "agreement": {"margin": 0.03, "all methods": {"on_each_member's_sign": {"agree": 3, "disagree": 0}, "on_each_pair's_order": {"agree": 3, "disagree": 0}}, "PBEsol against r²SCAN": {"on_each_member's_sign": {"agree": 3, "disagree": 0}, "on_each_pair's_order": {"agree": 3, "disagree": 0}, "mean_difference": 0.12, "mean_absolute_difference_as_percent_of_the_mean_size": 5.0, "mean_absolute_difference_in_changes_between_members_as_percent_of_their_mean_size": 8.3}, "RPBE against r²SCAN": {"on_each_member's_sign": {"agree": 3, "disagree": 0}, "on_each_pair's_order": {"agree": 3, "disagree": 0}, "mean_difference": -0.49, "mean_absolute_difference_as_percent_of_the_mean_size": 20.5, "mean_absolute_difference_in_changes_between_members_as_percent_of_their_mean_size": 16.7}}}]}